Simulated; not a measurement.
{"property": "segregation of a dopant, solute or vacancy to a planar fault", "host": "AlN", "host_structure": "wurtzite", "fault": "I2 stacking fault on (0 0 0 1)", "guest": "O on a site of N, at a charge of +1", "series": ["Guests on sites of N at the I2 stacking fault on (0 0 0 1) in wurtzite AlN"], "definition": "A segregation energy is that of the cell with the guest at a site, less that with it at the reference, 12.2 Å from the fault's middle. A negative one means that the fault binds the guest. The cell has a uniform background of opposite charge, and no free carriers. The record is for this charge alone, which needn't be the stable one. The fault is polar: in r²SCAN an electron's potential energy steps by −0.576 eV across it, as the height rises towards the cation face. So a positive guest lies 0.576 eV higher anywhere above the fault, until free carriers screen the step. Its energies are shifted to count from the crystal on the other side, with the repeated cell's own field taken out. Every method takes r²SCAN's step, so they agree more than they otherwise would.", "method": "r²SCAN, with plane waves and PAW, in a fixed periodic cell of 240 sites, in which the faults lie 25 Å apart and the guest 10.8 Å from its images. The learned potential PET-MAD, which knows no charge, relaxed 24 starts, with the guest or its neighbours pushed off each site. r²SCAN relaxed every atom, from each ideal site, shaken and without symmetry. The plane waves faded out smoothly about a cutoff of 540 eV, with Gaussian smearing of 0.01 eV, and energies are taken to zero width. The k-mesh was 2×2×1, shifted off Γ. The DFT code's search for lower electronic states ran on each final structure, and included magnetic ones. HSE06 and PBEsol repeated the main sites as single points on r²SCAN's structures, at 510 and 510 eV. The structures were scaled by 1.002 for PBEsol, which brings the pure host to that functional's own volume. There is no spin–orbit coupling, and no vibration or temperature. Neighbours are listed out to 2.30 Å, or to 1.22 times the nearest one's distance if that is more.", "known_errors": "No segregation energy has been checked against a measurement. Wider or longer cells moved ten guests' energies by 0.003 eV (3%) on average, and at most by 0.019. A search with about three times the starts, and harder shakes, changed one of 32 cases drawn at random by over 0.01 eV: an interstitial H, by 0.08. None of those guests had a lone pair.", "segregation_energy_on_the_site_nearest_the_fault's_middle_eV": {"r2SCAN": 0.225, "HSE06": 0.223, "PBEsol": 0.227}, "agreement": "The methods agree on the sign. They span 0.004, or 2% of their mean size.", "lowest_site_near_the_fault": {"height_ang": -2.81, "segregation_energy_eV": {"r2SCAN": 0.021, "HSE06": 0.019, "PBEsol": 0.028}}, "sites": [{"height_ang": -0.31, "segregation_energy_eV": {"r2SCAN": 0.225, "HSE06": 0.223, "PBEsol": 0.227}, "r2SCAN": {"without_the_guest": {"stacking": "cubic", "neighbours_ang": "3 Al at 1.894, 1 Al at 1.909", "bader_charge_e": -2.49}, "neighbours_ang": "3 Al at 1.956, 1 Al at 2.003", "move_off_the_site_ang": 0.01, "bader_charge_e": -1.79, "gap_on_a_mesh_that_misses_the_band_edges_eV": 4.42}}, {"height_ang": 2.21, "segregation_energy_eV": {"r2SCAN": 0.504, "HSE06": 0.503, "PBEsol": 0.496}, "r2SCAN": {"without_the_guest": {"stacking": "cubic", "neighbours_ang": "3 Al at 1.894, 1 Al at 1.908", "bader_charge_e": -2.5}, "neighbours_ang": "3 Al at 1.958, 1 Al at 1.987", "move_off_the_site_ang": 0.01, "bader_charge_e": -1.8, "gap_on_a_mesh_that_misses_the_band_edges_eV": 4.39}}, {"height_ang": -2.81, "segregation_energy_eV": {"r2SCAN": 0.021, "HSE06": 0.019, "PBEsol": 0.028}, "r2SCAN": {"without_the_guest": {"stacking": "hexagonal", "neighbours_ang": "3 Al at 1.890, 1 Al at 1.896", "bader_charge_e": -2.5}, "neighbours_ang": "3 Al at 1.956, 1 Al at 1.973", "move_off_the_site_ang": 0.02, "bader_charge_e": -1.79, "gap_on_a_mesh_that_misses_the_band_edges_eV": 4.63}}, {"height_ang": 4.71, "segregation_energy_eV": {"r2SCAN": 0.585}, "r2SCAN": {"without_the_guest": {"stacking": "hexagonal", "neighbours_ang": "3 Al at 1.890, 1 Al at 1.896", "bader_charge_e": -2.5}, "neighbours_ang": "4 Al at 1.958", "move_off_the_site_ang": 0.02, "bader_charge_e": -1.8, "gap_on_a_mesh_that_misses_the_band_edges_eV": 4.57}}, {"height_ang": -10.29, "segregation_energy_eV": {"r2SCAN": 0.001}, "r2SCAN": {"without_the_guest": {"stacking": "hexagonal", "neighbours_ang": "3 Al at 1.890, 1 Al at 1.896", "bader_charge_e": -2.5}, "neighbours_ang": "3 Al at 1.957, 1 Al at 1.969", "move_off_the_site_ang": 0.02, "bader_charge_e": -1.8, "gap_on_a_mesh_that_misses_the_band_edges_eV": 4.93}}, {"height_ang": 12.18, "role": "the reference", "stands_at_eV": 0.576, "r2SCAN": {"without_the_guest": {"stacking": "hexagonal", "neighbours_ang": "3 Al at 1.890, 1 Al at 1.896", "bader_charge_e": -2.5}, "neighbours_ang": "3 Al at 1.957, 1 Al at 1.968", "move_off_the_site_ang": 0.02, "bader_charge_e": -1.8, "gap_on_a_mesh_that_misses_the_band_edges_eV": 4.87}}], "clean_fault_r2SCAN": {"energy_mJ_per_m2": 210, "expansion_along_the_normal_ang": 0.069, "volume_for_each_site_ang3": 10.44}, "perfect_crystal_r2SCAN": {"space_group": "P6_3mc (186)", "unstrained_cell_to_which_the_indices_refer": {"a_ang": 3.107, "b_ang": 3.107, "c_ang": 4.979, "alpha": 90.0, "beta": 90.0, "gamma": 120.0}, "bulk_modulus_at_fixed_shape_and_sites_GPa": 211, "unstrained_gap_eV": 4.91}, "structures_r2SCAN": {"about": "The atoms are those nearest the guest, in Å from it, with z along the fault's normal.", "cell_ang": [[9.321, -5.382, 0.0], [0.0, 10.763, 0.0], [-1.554, -0.897, 24.964]], "at_a_height_of_-0.31_ang": ["O 0.000 0.000 0.000", "Al 1.605 0.927 0.627", "Al -1.605 0.927 0.627", "Al 0.000 -1.853 0.627", "Al 0.000 0.000 -2.003", "N -1.550 -0.895 -2.489", "N 1.550 -0.895 -2.489", "N 0.000 1.790 -2.489", "N 1.542 0.890 2.498", "N 0.000 -1.781 2.498", "N -1.542 0.890 2.498", "N 1.543 2.680 -0.004", "N 3.092 -0.004 -0.004", "N -1.549 -2.676 -0.004", "N 1.549 -2.676 -0.004", "N -3.092 -0.004 -0.004", "N -1.543 2.680 -0.004"], "at_the_reference": ["O 0.000 0.000 0.000", "Al -1.606 0.927 0.626", "Al 0.000 -1.854 0.626", "Al 1.606 0.927 0.626", "Al 0.000 0.000 -1.968", "N 1.550 0.895 -2.457", "N 0.000 -1.789 -2.457", "N -1.550 0.895 -2.457", "N -1.540 0.889 2.489", "N 0.000 -1.779 2.489", "N 1.540 0.889 2.489", "N 1.542 2.681 0.011", "N 3.093 -0.005 0.011", "N -1.551 -2.676 0.011", "N 1.551 -2.676 0.011", "N -3.093 -0.005 0.011", "N -1.542 2.681 0.011", "Al 0.000 0.000 3.130"]}, "run_times": ["r²SCAN relaxation of the perfect crystal, in the DFT code (4 atoms): 10 s on 8 vCPUs (AMD EPYC).", "r²SCAN relaxation of a fault, with single points of it and of the perfect crystal, in the DFT code, 2 runs (20 to 40 atoms): 39 to 118 s each on 16 vCPUs (AMD EPYC).", "a search of a guest's sites and forms on the learned potential PET-MAD (240 atoms): 110 s on 16 vCPUs (AMD EPYC).", "r²SCAN runs of the wide cell without a guest, in the DFT code, 2 runs (240 atoms): 11 to 79 s each on 16 vCPUs (AMD EPYC).", "r²SCAN relaxation and single point of a guest at one site, in the DFT code, 6 runs (240 atoms): 149 to 206 s each on 16 vCPUs (AMD EPYC).", "HSE06 single points on r²SCAN's structures, in the DFT code (240 atoms): 2,528 s on 32 vCPUs (Intel Xeon).", "PBEsol search for the perfect crystal's volume, in the DFT code (4 atoms): 4 s on 8 vCPUs (AMD EPYC).", "PBEsol single points on r²SCAN's structures, in the DFT code, 4 runs (240 atoms): 113 to 208 s each on 16 vCPUs (Intel Xeon 6975P-C, Intel Xeon Platinum 8488C)."]}